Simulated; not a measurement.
{"property": "wetting of a surface by a metal: the energies of its first pseudomorphic layers", "metal": "Ag", "substrate": "Pd(110)", "series": ["Whole layers on Pd(110), by the metal", "Whole layers of Ag, by the substrate"], "slab": "The slab was cut from the bulk crystal, and its lowest 3 atoms are held. Its cell has 11 atoms.", "method": "Plane-wave PAW DFT, with a dipole correction, a 17×12 k-mesh shifted off Γ and 0.15 eV of Gaussian smearing, from which the energies are extrapolated to none. r²SCAN+rVV10 (cutoff 450 eV) chose the structures. PBEsol (420 eV), rev-vdW-DF2 (420 eV) and RPBE (420 eV) relaxed those again wherever they give a value, with no wider search. Each of these has its own lattice constant. In the DFT code each final energy had a search for lower electronic states with collinear spins, which doesn't try every magnetic order. There is no spin–orbit, zero-point or thermal term, and no vibrations were calculated. The free atom is in each method's lowest state, which needn't be the real atom's.", "search": "Each layer has one atom in the face's smallest cell. It was relaxed from each deep hollow of the best stack so far. The stacks of two and three were also built whole on the clean slab, with each layer in either of its two deepest places, and relaxed. Each method then relaxed the best again from a shifted start with no symmetry, while the other places may be saddles. The buried layer began as the first, with its atom and the substrate's top one swapped. The face's smallest cell allows nothing with a longer period, such as a slightly denser or looser layer, a dislocation, a ripple, or an alloy or antiferromagnetic order within a layer, any of which could lie lower. The clean face is unreconstructed too, which favours wetting where the real one reconstructs.", "definitions": "A layer's energy is the best stack's with it less the best without it, for each atom, over the unstrained bulk metal. If the first is negative, a whole layer is lower than large islands on this bare surface, so the metal wets it in equilibrium. If it's positive, this pseudomorphic layer alone doesn't wet.", "known_errors": "This method missed our own mark against measurements. In r²SCAN+rVV10 the first layer's sign gave the observed growth in 29 of 35 pairs, and wrongly said 'wets' in 1 and 'does not wet' in 5, while guessing that metals alone are wetted gets 29. Most of the latter misses are cobalt's. Real growth needn't be in equilibrium, and no nitride or carbide was among those pairs. On twelve of their own faces, metals' layers, which should be zero, were within 0.04 eV of it (about 1% of their cohesive energies). The smallest cell can hold a layer that isn't stable. ", "doubts": ["Some of these results are doubtful; see the notes after them."], "layers'_energies_over_the_bulk_metal_eV": {"layer 1": {"r²SCAN+rVV10": -0.5, "PBEsol": -0.51, "rev-vdW-DF2": -0.51, "RPBE": -0.45}, "layer 2": {"r²SCAN+rVV10": -0.05, "PBEsol": -0.04, "rev-vdW-DF2": -0.05, "RPBE": -0.02}, "layer 3": {"r²SCAN+rVV10": -0.01, "PBEsol": -0.01, "rev-vdW-DF2": -0.01, "RPBE": 0.01}}, "agreement_on_the_sign": {"layer 1": "all 4 methods agree", "layer 2": "too close to tell, as a value is within 0.04 eV of zero", "layer 3": "too close to tell, as a value is within 0.04 eV of zero"}, "first_layer's_change_of_the_surface_energy_J_per_m2": {"r²SCAN+rVV10": -0.75, "PBEsol": -0.76, "rev-vdW-DF2": -0.75, "RPBE": -0.65}, "first_layer's_binding_against_free_atoms_eV": {"r²SCAN+rVV10": 3.68, "PBEsol": 3.59, "rev-vdW-DF2": 3.27, "RPBE": 2.47}, "first_layer_buried_under_the_substrate's_top_layer_over_lying_on_it_eV": {"r²SCAN+rVV10": 0.38, "PBEsol": 0.42, "rev-vdW-DF2": 0.4, "RPBE": 0.36}, "free_atom's_unpaired_electrons": {"r²SCAN+rVV10": 1.0, "PBEsol": 1.0, "rev-vdW-DF2": 1.0, "RPBE": 1.0}, "bulk_metal_cohesive_energy_eV": {"r²SCAN+rVV10": 3.17, "PBEsol": 3.09, "rev-vdW-DF2": 2.77, "RPBE": 2.02}, "in_r²SCAN+rVV10": {"surface_cell_ang": [[2.751, 0.0], [0.0, 3.89]], "bulk_metal": "fcc, with a = 4.077 Å", "principal_strains_of_the_layers_percent": {"against its own fcc (110)": [-4.6, -4.6]}, "clean_slab": {"work_function_eV": 4.79}, "with 1 layer": {"neighbours_beneath_from_the_first_layer_up": ["4 Pd at 2.78 Å and 1 Pd at 2.82 Å, and straight above Pd at a depth of 2.82 Å"], "bader_charges_from_the_first_layer_up_e": [0.09], "Hirshfeld_moments_from_the_first_layer_up_muB": [-0.01], "top_layer's_d_band_centre_within_-10_to_8_eV_of_the_Fermi_level_eV": -3.75, "work_function_eV": 4.45, "atoms_ang": ["Pd 0.000 0.000 2.000", "Pd 1.376 1.945 3.376", "Pd 0.000 0.000 4.751", "Pd 1.376 1.945 6.139", "Pd 0.000 0.000 7.506", "Pd 1.376 1.945 8.889", "Pd 0.000 0.000 10.262", "Pd 1.376 1.945 11.643", "Pd 0.000 0.000 13.020", "Pd 1.376 1.945 14.409", "Pd 0.000 0.000 15.804", "Ag 1.376 1.945 17.228"]}, "with 2 layers": {"neighbours_beneath_from_the_first_layer_up": ["4 Pd at 2.79 Å and 1 Pd at 2.84 Å, and straight above Pd at a depth of 2.84 Å", "4 Ag at 2.79 Å and 1 Pd at 2.90 Å, and straight above Pd at a depth of 2.90 Å"], "bader_charges_from_the_first_layer_up_e": [0.07, 0.03], "Hirshfeld_moments_from_the_first_layer_up_muB": [0.0, 0.01], "top_layer's_d_band_centre_within_-10_to_8_eV_of_the_Fermi_level_eV": -4.23, "work_function_eV": 4.2, "atoms_ang": ["Pd 0.000 0.000 2.000", "Pd 1.376 1.945 3.376", "Pd 0.000 0.000 4.751", "Pd 1.375 1.945 6.142", "Pd -0.002 0.000 7.507", "Pd 1.373 1.945 8.889", "Pd -0.004 0.000 10.269", "Pd 1.371 1.945 11.641", "Pd -0.006 0.000 13.027", "Pd 1.369 1.945 14.409", "Pd -0.007 0.000 15.797", "Ag 1.368 1.945 17.252", "Ag 2.743 3.890 18.700"]}, "with 3 layers": {"neighbours_beneath_from_the_first_layer_up": ["4 Pd at 2.78 Å and 1 Pd at 2.83 Å, and straight above Pd at a depth of 2.83 Å", "4 Ag at 2.83 Å and 1 Pd at 2.96 Å, and straight above Pd at a depth of 2.96 Å", "4 Ag at 2.80 Å and 1 Ag at 3.00 Å, and straight above Ag at a depth of 3.00 Å"], "bader_charges_from_the_first_layer_up_e": [0.08, 0.03, 0.0], "Hirshfeld_moments_from_the_first_layer_up_muB": [0.0, 0.0, 0.0], "top_layer's_d_band_centre_within_-10_to_8_eV_of_the_Fermi_level_eV": -4.33, "work_function_eV": 4.23, "atoms_ang": ["Pd 0.000 0.000 2.000", "Pd 1.376 1.945 3.376", "Pd 0.000 0.000 4.751", "Pd 1.378 1.945 6.139", "Pd 0.005 0.000 7.504", "Pd 1.383 1.945 8.889", "Pd 0.010 0.000 10.260", "Pd 1.386 1.945 11.640", "Pd 0.012 0.000 13.022", "Pd 1.388 1.945 14.404", "Pd 0.013 0.000 15.796", "Ag 1.388 1.945 17.233", "Ag 2.763 3.890 18.755", "Ag 4.139 5.836 20.234"]}, "with the buried layer": {"top_atoms_ang": ["Pd 0.000 0.000 13.019", "Pd 1.376 1.945 14.402", "Ag 0.000 0.000 15.869", "Pd 1.376 1.945 17.182"]}}, "notes_on_the_results": {"doubts": ["The program questioned the state or energy of the stack of 1 in RPBE (unconfirmed_state), the stack of 2 in r²SCAN+rVV10 (unconfirmed_state), the stack of 2 in RPBE (unconfirmed_state), the stack of 3 in r²SCAN+rVV10 (unconfirmed_state), the stack of 3 in RPBE (unconfirmed_state), the buried layer in RPBE (unconfirmed_state), the clean slab in r²SCAN+rVV10 (unconfirmed_state) and the clean slab in RPBE (unconfirmed_state).", "The clean slab is magnetic in r²SCAN+rVV10 and RPBE, which may be an artefact, and the energies there include whatever of that magnetism the metal quenches."]}, "run_times": ["r²SCAN+rVV10 relaxation of a bulk metal in the DFT code, 2 runs (1 atoms): 8 to 9 s each on 8 vCPUs (AMD EPYC).", "r²SCAN+rVV10 relaxation of a clean slab (11 atoms): 249 s on 16 vCPUs (AMD EPYC).", "r²SCAN+rVV10 relaxation of whole layers, with the search for lower states, in the DFT code, 16 runs (12 to 14 atoms): 292 to 2,128 s each on 8 vCPUs (AMD EPYC, AMD EPYC 9755, Intel Xeon).", "r²SCAN+rVV10 relaxation of whole layers from a shifted start, with no symmetry, in the DFT code, 4 runs (12 to 14 atoms): 97 to 221 s each on 8 vCPUs (AMD EPYC).", "PBEsol relaxation of a bulk metal in the DFT code, 2 runs (1 atoms): 7 to 8 s each on 8 vCPUs (AMD EPYC).", "PBEsol relaxation of a clean slab (11 atoms): 46 s on 16 vCPUs (AMD EPYC).", "PBEsol relaxation of whole layers, with the search for lower states, in the DFT code, 4 runs (12 to 14 atoms): 117 to 250 s each on 8 vCPUs (AMD EPYC).", "PBEsol relaxation of whole layers from a shifted start, with no symmetry, in the DFT code, 4 runs (12 to 14 atoms): 53 to 158 s each on 8 vCPUs (AMD EPYC, Intel Xeon).", "rev-vdW-DF2 relaxation of a bulk metal in the DFT code, 2 runs (1 atoms): 6 to 9 s each on 8 vCPUs (AMD EPYC).", "rev-vdW-DF2 relaxation of a clean slab (11 atoms): 37 s on 16 vCPUs (AMD EPYC).", "rev-vdW-DF2 relaxation of whole layers, with the search for lower states, in the DFT code, 4 runs (12 to 14 atoms): 210 to 320 s each on 8 vCPUs (AMD EPYC).", "rev-vdW-DF2 relaxation of whole layers from a shifted start, with no symmetry, in the DFT code, 4 runs (12 to 14 atoms): 51 to 101 s each on 8 vCPUs (AMD EPYC).", "RPBE relaxation of a bulk metal in the DFT code, 2 runs (1 atoms): 8 to 12 s each on 8 vCPUs (AMD EPYC).", "RPBE relaxation of a clean slab (11 atoms): 29 s on 16 vCPUs (AMD EPYC).", "RPBE relaxation of whole layers, with the search for lower states, in the DFT code, 4 runs (12 to 14 atoms): 205 to 383 s each on 8 vCPUs (AMD EPYC).", "RPBE relaxation of whole layers from a shifted start, with no symmetry, in the DFT code, 4 runs (12 to 14 atoms): 133 to 212 s each on 8 vCPUs (AMD EPYC).", "r²SCAN+rVV10 single point of a clean slab, with the search for lower states, in the DFT code (11 atoms): 215 s on 16 vCPUs (AMD EPYC).", "r²SCAN+rVV10 states of a free atom in the DFT code (1 atoms): 28 s on 8 vCPUs (AMD EPYC).", "PBEsol single point of a clean slab, with the search for lower states, in the DFT code (11 atoms): 67 s on 16 vCPUs (AMD EPYC).", "PBEsol states of a free atom in the DFT code (1 atoms): 9 s on 8 vCPUs (AMD EPYC).", "rev-vdW-DF2 single point of a clean slab, with the search for lower states, in the DFT code (11 atoms): 74 s on 16 vCPUs (AMD EPYC).", "rev-vdW-DF2 states of a free atom in the DFT code (1 atoms): 23 s on 8 vCPUs (AMD EPYC).", "RPBE single point of a clean slab, with the search for lower states, in the DFT code (11 atoms): 130 s on 16 vCPUs (AMD EPYC).", "RPBE states of a free atom in the DFT code (1 atoms): 10 s on 8 vCPUs (AMD EPYC)."]}